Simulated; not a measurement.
{"formula": "AgCu5F12", "space_group": "P-1", "property": "effective masses", "method": {"name": "r²SCAN without spin–orbit coupling or phonons, as the bare bands' conductivity masses, averaged over each edge's carriers at 300 K", "program": "The DFT code and BoltzTraP2 26.3.1", "known_error": "We have no test on magnets or on bands as narrow as its electrons' and holes', whose masses depend strongly on the functional, and whose real carriers often hop as small polarons."}, "notes": ["A carrier's mass is the harmonic mean over directions.", "The distance to the next band is the least at one k-point, among the states within 0.1 eV of the edge.", "The moments are held in their order, which a real crystal may have lost at 300 K. Another order, even of nearly the same energy, can halve or double a heavy mass.", "Values are capped at 50 mₑ. A heavier mass is only rough, and the interpolation's noise can make it far too light.", "The calculated cell is nearly 6 copies of a smaller one. That folds the bands, so the next band can be the same one, brought from another wavevector.", "The remaining notes are on the crystal's structure and ground state.", "r²SCAN can choose the wrong magnetic order, or give one to a crystal that really has none."], "caution": "Some of these results are doubtful; see the notes after them.", "structure": {"cell": {"a": 4.666, "b": 4.593, "c": 10.212, "alpha": 89.31, "beta": 82.09, "gamma": 89.38}, "sites": [["Ag", "1a", 0, 0, 0], ["Cu", "1h", 0.5, 0.5, 0.5], ["Cu", "2i", 0.0032, 0.9994, 0.6602], ["Cu", "2i", 0.4917, 0.4976, 0.1773], ["F", "2i", 0.2143, 0.802, 0.5132], ["F", "2i", 0.2147, 0.8025, 0.1951], ["F", "2i", 0.2185, 0.7919, 0.8289], ["F", "2i", 0.282, 0.3014, 0.3259], ["F", "2i", 0.2882, 0.299, 0.6468], ["F", "2i", 0.3112, 0.3227, 0.9783]], "relaxed_in": "r²SCAN", "starting_structure": "a guess, made by putting other elements into another crystal's structure, and relaxing or resizing it with learned potentials"}, "values": {"electron_mass_mₑ": 17, "electron_masses_by_direction_mₑ": {"at 8° from b": 6.4, "at 8° from a": 42, "normal to the ab plane": "over 50"}, "electron_density_of_states_mass_mₑ": 9.4, "effective_density_of_conduction_states_at_300_K_per_cm3": 7.3e+20, "distance_to_the_next_conduction_band_of_its_spin_eV": 0.85, "hole_mass_mₑ": 8.7, "hole_masses_by_direction_mₑ": {"at 9° from [101]": 5.5, "at 10° from the normal to the ac plane": 10, "at 33° from the normal to the bc plane": 15}, "hole_density_of_states_mass_mₑ": 6.1, "effective_density_of_valence_states_at_300_K_per_cm3": 3.8e+20, "distance_to_the_next_valence_band_of_its_spin_eV": 0.02}, "ground_state": {"method": "r²SCAN", "program": "dft", "energy_above_hull_meV_per_atom": 8, "magnetic_order": "antiferromagnetic"}, "notes_on_the_results": {"notes": ["Electrons: 6.44 mₑ at 8° from b, 42.3 at 8° from a and 360 normal to the ab plane, with a harmonic mean of 16.5. Their density-of-states mass, with all bands and valleys, is 9.45 mₑ. At the edge's own wavevector, the next band of its spin lies 0.95 eV higher. Among the states within 0.1 eV of the edge, that vertical distance falls to about 0.85 eV.", "The gap of these bands, 0.48 eV, is well under HSE06's, 2.74, but HSE06 can overstate the gaps of such compounds, so either may be the nearer.", "The real crystal may be a metal, without these band edges.", "The remaining notes are on the crystal's structure and ground state.", "Without a U, the gap in r²SCAN of a compound with moments on an open d shell can be several times too narrow."]}, "run_times": {"this_property": ["r²SCAN single point with band energies, 8 runs (36 atoms, 96 k-points, spin-polarised): from 59 s (bands at 68 k-points) to 3.6 min (bands at 160 k-points) on 16 vCPUs (AMD EPYC), summing to 14 min.", "BoltzTraP2, band interpolation and Boltzmann transport (36 atoms, 14 bands, 362 irreducible k-points): 7 s on 4 vCPUs (AMD EPYC).", "Together these used 3.8 vCPU-hours."]}}